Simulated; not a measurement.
{"formula": "Cs3Ag3Ta2S8", "space_group": "C2", "property": "Bader charges", "method": {"name": "r²SCAN+rVV10, with Bader's analysis of the density", "program": "our DFT code", "known_error": "In our tests on over 100 crystals, our DFT code's and VASP's mean charges of an element differed by 0.01 e in the median, and by about 0.3 e at most, in perchlorates, where our DFT code's match a calculation with all the electrons."}, "notes": ["Sites are numbered by element in the order of the structure's list, and are given only where an element's atoms differ by 0.05 e or more.", "A Bader charge is not an oxidation state: in a salt it's usually smaller, and in an alloy it also counts how the atoms share the space.", "Our own script averages the atoms' charges, and gives any maximum of the density on a bond between two like atoms of a non-metal or metalloid to those atoms.", "The values leave out spin–orbit coupling.", "The remaining notes are on the crystal's structure and ground state.", "r²SCAN+rVV10 puts Cu's and Ag's filled d levels too high, so such a compound's gap is typically 0.6 to 1.1 eV too narrow, and can close."], "structure": {"cell": {"a": 21.085, "b": 5.956, "c": 7.547, "beta": 95.81}, "sites": [["Cs", "2a", 0, 0, 0], ["Cs", "4c", 0.1768, 0.5526, 0.1881], ["Ag", "2b", 0, 0.2816, 0.5], ["Ag", "4c", 0.1308, 0.7861, 0.6695], ["Ta", "4c", 0.1322, 0.2847, 0.6882], ["S", "4c", 0.0488, 0.5021, 0.7714], ["S", "4c", 0.1016, 0.0806, 0.4313], ["S", "4c", 0.1632, 0.0572, 0.9238], ["S", "4c", 0.2175, 0.4996, 0.6418]], "relaxed_in": "r²SCAN+rVV10", "starting_structure": "a guess, made by putting other elements into another crystal's structure, and relaxing or resizing it with learned potentials"}, "values": {"mean_charges_e": {"Cs": 0.84, "Ag": 0.34, "Ta": 2.0, "S": -0.94}, "charges_of_unlike_sites_e": {"S1": -0.95, "S2": -0.91, "S3": -0.98, "S4": -0.92}, "mean_basin_volumes_Å3": {"Cs": 38.4, "Ag": 22.3, "Ta": 13.8, "S": 32.5}}, "ground_state": {"method": "r²SCAN+rVV10", "program": "our DFT code", "energy_above_hull_meV_per_atom": 0, "magnetic_order": "none"}, "run_times": {"this_property": ["Our DFT code, r²SCAN+rVV10 single point with Bader charges (16 atoms, 100 k-points): 34 s on 16 vCPUs (Intel Xeon)."]}}